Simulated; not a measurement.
{"material": "P-4m2 Si₃Ge(210) [diamond structure (310)] on C2/m Al₂O₃(100)", "family": "junctions of semiconductors and insulators", "design": {"substrate": "Al2O3 C2/m", "film": "Si3Ge", "fit": 1}, "method": "One abrupt interface between two stoichiometric slabs in vacuum, at 0 K, with the film strained to the substrate. Indices are on the axes of each space group's standard setting. Each crystal was relaxed beforehand in r²SCAN+rVV10 in VASP. The learned potential PET-MAD ranked its faces and endings, and with D3 chose the arrangement, and but for magnetic metals and some other magnets set the film's thinning and inner displacements and each slab's far face, which DFT holds as they are. r²SCAN+rVV10 in our DFT code (PAW, 480 eV, dipole correction) relaxed up to 6 Å on each side of the interface, and the same atoms of each slab alone, for up to three pairs of endings. The values are those of the pair with the highest work of separation less the cost of its two cuts, which is the potential's less what the bare slabs gain in DFT. Band edges are those of the unstrained bulk crystals in HSE06, plus any spin–orbit shift from r²SCAN in VASP, lined up by the atoms' potentials in each slab's middle, and followed to the interface along any field there.", "check_against_measurements": {"summary": "The valence offsets were compared with published measurements on 103 pairs, whatever face was measured, and the conduction offsets on 40, many of them derived from measured gaps. They were 0.91 and 0.93 eV off (root mean square). Half of the valence offsets were within 0.38 eV, but 19 missed by over 1 eV, and the worst by 3.9 eV. Sorted afterwards, those with a face that is said to be made neutral by a partly filled plane, or with a warning of a field, did no better than predicting no change, and those with a gap of over 6 eV were about 1.2 eV off. The work and the dipole are unchecked. About a fifth of the library was added after this comparison: most of its magnets, ordered alloys and semimetals, every crystal of over 24 atoms, and those with Pr, Nd or a noble gas.", "properties": {"valence offset": {"bar": "missed, with a mean error in a change of 0.92 eV, against a bar of 0.35 and 1.76 for predicting no change", "least_change_taken_as_resolved": "0.95 eV"}, "conduction offset": {"bar": "missed, with a mean error in a change of 0.70 eV, against a bar of 0.35 and 1.42 for predicting no change", "least_change_taken_as_resolved": "0.95 eV"}}}, "known_limit": "Our DFT code often warns that a k-mesh, which is shifted off Γ, lacks the crystal's symmetry. For 107 bulk crystals with that warning, the HSE06 gaps were within 0.1 eV of VASP's. Its effect on the slabs is untested.", "warnings": ["Under this face, Si₃Ge's ordered cell has planes with unlike shares of Si and Ge, where a random alloy's are alike. So its bare levels and the values belong to this ordering and ending, and needn't be the alloy's.", "Si₃Ge is a small ordered cell, which stands for a crystal whose mixed atoms are usually disordered. Its gap and band edges may differ from a random one's by a few tenths of an eV.", "Nothing tests how far the two crystals would react in time, or whether this interface could be grown. Other faces, endings or oxygen contents can give very different values."], "caution": "Some of these results are doubtful; see the notes after them.", "substrate": {"formula": "Al2O3", "space_group": "C2/m", "lattice_lengths_A": [11.754, 2.903, 5.61], "face": "(100)", "cells_in_the_ending": 1, "outer_planes_before_relaxing": "AlO₂, Al at 0.9 Å, O₂ at 2.0 Å", "on_the_relaxed_bare_face": "each element's outermost atom lies at a depth of 0.0 Å for O and 0.3 Å for Al", "hse06_gap_eV": 6.64, "r2scan_rvv10_gap_without_spin_orbit_coupling_eV": 5.57, "spin_orbit_coupling_included": false, "bare_ionisation_energy_eV": 7.94, "bare_electron_affinity_eV": 1.3}, "film": {"formula": "Si3Ge", "space_group": "P-4m2", "lattice_lengths_A": [3.868, 3.868, 5.496], "face": "(210)", "cells_in_the_ending": 1, "outer_planes_before_relaxing": "Si, SiGe at 0.9 Å, Si₂ at 1.7 Å, SiGe at 2.6 Å (the cut goes through a plane of Si₂, and leaves it partly filled, with Si)", "on_the_relaxed_bare_face": "each element's outermost atom lies at a depth of 0.0 Å for Si and 1.1 Å for Ge", "note": "The lattice lengths are the unstrained crystal's, and the bare levels the strained film's.", "hse06_gap_eV": 0.82, "r2scan_rvv10_gap_without_spin_orbit_coupling_eV": 0.47, "spin_orbit_coupling_included": true, "bare_ionisation_energy_eV": 5.16, "bare_electron_affinity_eV": 4.33}, "fit": "1 cell of Si₃Ge(210) on 3 of Al₂O₃(100), with [001] along [001], in 48.9 Å² and 178 atoms; the film is strained by +2.1% and +0.7% in the plane and −1.1% along its normal", "values": {"valence_offset_eV": 3.86, "conduction_offset_eV": -1.95, "work_of_separation_J_per_m2": 0.59, "shortest_distance_across_A": 1.78, "interface_dipole_eV": 1.08, "alignment": "straddling (type I), with the lower conduction edge in Si₃Ge and the higher valence edge in Si₃Ge"}, "standard_errors": {}, "definitions": {"valence_offset_eV": "The film's valence edge less the substrate's.", "conduction_offset_eV": "The film's conduction edge less the substrate's.", "work_of_separation_J_per_m2": "The energy to part the interface into two relaxed slabs, with the film still strained.", "shortest_distance_across_A": "The shortest distance between an atom of the substrate and one of the film.", "interface_dipole_eV": "How far joining raises the film's levels against the substrate's, from where a common vacuum level puts them."}, "search": ["the learned potential PET-MAD, with D3's dispersion, relaxed 32 placings, and has a work of separation of 0.62 J/m² for this one", "Al₂O₃ ends, before relaxing and in one cell of its face, in AlO₂, Al at 0.9 Å, O₂ at 2.0 Å", "Si₃Ge ends, before relaxing and in one cell of its face, in Si, SiGe at 0.9 Å, Si₂ at 1.7 Å, SiGe at 2.6 Å (the cut goes through a plane of Si₂, and leaves it partly filled, with Si)", "Si₃Ge's indices are on its ordered cell's axes, and its (210) is the (310) face of its parent diamond structure", "the far face of Si₃Ge, away from the interface, is capped with hydrogen, which the count of atoms includes"], "other_endings": [], "bonding": "shortest distance across 1.78 Å (Si–O, the film's atom first); contacts within 1.17 times their covalent radii and 0.7 Å of both atoms' shortest: Si–O 2.0 per nm² at 1.78 Å, Si–Al 2.0 per nm² at 2.49 Å", "structure": {"cell_A": [[0.0, 5.61, 0.0], [-8.709, 0.0, 0.0], [0.0, 0.0, 60.48]], "symbols": "O O Al Al O O Al Al O O O O Al Al O O Al Al O O O O Al Al O O Al Al O O O O Al Al O O Al Al O O O O Al Al O O Al Al O O O O Al Al O O Al Al O O O O Al Al O O Al Al O O O O Al Al O O Al Al O O O O Al Al O O Al Al O O O O Al Al O O Al Al O O O O Al Al O O Al Al O O O O Al Al O O Al Al O O Si Ge Si Si Si Ge Si Si Si Ge Si Si Si Ge Si Si Si Ge Si Si Si Ge Si Si Si Ge Si Si Si Ge Si Si Si Ge Si Si Si Ge Si Si Si Ge Si Si Si Ge Si Si Si Ge Si Si H H H H H H", "substrate_atoms": 120, "positions_from_the_learned_potential_A": [[-4.35, 1.14, 7.29], [-4.35, 4.31, 7.31], [-5.81, 5.53, 7.55], [-4.35, 2.72, 8.13], [-5.81, 2.7, 9.14], [-5.8, 5.56, 9.37], [-4.35, 5.52, 10.33], [-5.8, 2.8, 11.03], [-4.35, 3.97, 11.12], [-4.35, 1.45, 11.22], [-5.81, 2.64, 12.97], [-2.9, 0.11, 13.1], [-4.35, 1.28, 13.14], [-5.81, 4.16, 13.91], [-4.35, 4.11, 14.89], [-4.35, 1.41, 15.0], [-5.81, 1.36, 15.98], [-4.35, 4.23, 16.75], [-5.81, 5.41, 16.79], [-2.9, 2.88, 16.92], [-4.35, 4.06, 18.67], [-4.35, 1.53, 18.8], [-5.81, 2.71, 18.84], [-4.35, 5.59, 19.61], [-5.81, 5.54, 20.59], [-5.81, 2.83, 20.7], [-4.35, 2.78, 21.68], [-5.81, 0.05, 22.45], [-4.35, 1.23, 22.49], [-4.35, 4.31, 22.62], [-5.79, 5.49, 24.4], [-2.92, 2.96, 24.52], [-4.36, 4.14, 24.55], [-5.76, 1.42, 25.31], [-4.35, 1.39, 26.35], [-4.39, 4.2, 26.5], [-2.88, 4.1, 27.41], [-4.16, 1.23, 28.26], [-2.83, 2.54, 28.22], [-2.78, 0.04, 28.25], [-1.45, 1.14, 7.29], [-1.45, 4.31, 7.31], [-2.9, 5.53, 7.55], [-1.45, 2.72, 8.13], [-2.9, 2.7, 9.14], [-2.9, 5.56, 9.37], [-1.45, 5.52, 10.33], [-2.9, 2.8, 11.03], [-1.45, 3.97, 11.12], [-1.45, 1.45, 11.22], [-2.9, 2.64, 12.97], [-0.0, 0.11, 13.1], [-1.45, 1.28, 13.14], [-2.9, 4.16, 13.91], [-1.45, 4.11, 14.89], [-1.45, 1.41, 15.0], [-2.9, 1.36, 15.98], [-1.45, 4.23, 16.75], [-2.9, 5.41, 16.79], [-0.0, 2.88, 16.92], [-1.45, 4.06, 18.67], [-1.45, 1.53, 18.8], [-2.9, 2.71, 18.84], [-1.45, 5.59, 19.61], [-2.9, 5.54, 20.59], [-2.9, 2.83, 20.7], [-1.45, 2.78, 21.68], [-2.9, 0.05, 22.45], [-1.45, 1.23, 22.49], [-1.45, 4.31, 22.62], [-2.92, 5.48, 24.4], [-8.7, 2.97, 24.45], [-1.45, 4.13, 24.54], [-2.92, 1.4, 25.31], [-1.42, 1.34, 26.21], [-1.43, 4.19, 26.41], [-0.01, 4.18, 27.43], [-1.42, 1.31, 28.01], [-0.05, 2.59, 28.25], [-8.68, 0.14, 28.28], [-7.26, 1.14, 7.29], [-7.26, 4.31, 7.31], [-8.71, 5.53, 7.55], [-7.26, 2.72, 8.13], [-8.71, 2.7, 9.14], [-8.71, 5.56, 9.37], [-7.26, 5.52, 10.33], [-8.71, 2.8, 11.03], [-7.26, 3.97, 11.12], [-7.26, 1.45, 11.22], [-8.71, 2.64, 12.97], [-5.81, 0.11, 13.1], [-7.26, 1.28, 13.14], [0.0, 4.16, 13.91], [-7.26, 4.11, 14.89], [-7.26, 1.41, 15.0], [0.0, 1.36, 15.98], [-7.26, 4.23, 16.75], [0.0, 5.41, 16.79], [-5.81, 2.88, 16.92], [-7.26, 4.06, 18.67], [-7.26, 1.53, 18.8], [0.0, 2.71, 18.84], [-7.26, 5.59, 19.61], [0.0, 5.54, 20.59], [0.0, 2.83, 20.7], [-7.26, 2.78, 21.68], [0.0, 0.05, 22.45], [-7.26, 1.23, 22.49], [-7.26, 4.31, 22.62], [-8.7, 5.47, 24.36], [-5.79, 2.97, 24.5], [-7.26, 4.14, 24.53], [-8.69, 1.41, 25.22], [-7.25, 1.43, 26.23], [-7.28, 4.25, 26.42], [-5.86, 4.37, 27.42], [-7.34, 1.41, 28.02], [-6.13, 3.01, 28.57], [-5.85, 0.34, 28.22], [-3.78, 4.81, 52.13], [-6.55, 2.17, 51.3], [-2.32, 0.83, 51.25], [-0.6, 5.15, 50.35], [-4.93, 3.68, 50.42], [-3.19, 2.27, 49.56], [-7.51, 0.83, 49.56], [-5.78, 5.07, 48.71], [-1.44, 3.69, 48.71], [-8.39, 2.28, 47.86], [-4.05, 0.83, 47.85], [-2.31, 5.07, 47.0], [-6.65, 3.7, 47.0], [-4.91, 2.28, 46.13], [-0.58, 0.83, 46.15], [-7.54, 5.08, 45.3], [-3.16, 3.7, 45.29], [-1.43, 2.28, 44.42], [-5.81, 0.83, 44.43], [-4.06, 5.08, 43.59], [-8.38, 3.7, 43.58], [-6.65, 2.28, 42.71], [-2.33, 0.83, 42.72], [-0.57, 5.08, 41.88], [-4.9, 3.7, 41.87], [-3.17, 2.28, 41.0], [-7.55, 0.83, 41.01], [-5.8, 5.08, 40.17], [-1.42, 3.7, 40.16], [-8.39, 2.28, 39.29], [-4.07, 0.83, 39.3], [-2.31, 5.08, 38.45], [-6.64, 3.7, 38.44], [-4.91, 2.28, 37.58], [-0.58, 0.83, 37.59], [-7.54, 5.08, 36.74], [-3.16, 3.7, 36.73], [-1.43, 2.28, 35.86], [-5.81, 0.83, 35.88], [-4.04, 5.12, 35.06], [-8.38, 3.68, 35.02], [-6.64, 2.26, 34.1], [-2.32, 0.85, 34.13], [-0.64, 4.99, 33.32], [-4.84, 3.75, 33.33], [-3.09, 2.36, 32.41], [-7.58, 0.64, 32.46], [-5.7, 5.09, 31.57], [-1.49, 3.9, 31.4], [-8.28, 2.51, 31.18], [-4.5, 1.36, 30.75], [-6.09, 3.08, 30.33], [-2.9, 3.8, 52.79], [-4.68, 5.34, 53.19], [-7.63, 2.87, 52.1], [-5.84, 1.26, 52.29], [-1.75, 1.65, 52.36], [-0.11, 4.33, 51.5]], "relaxed_positions_A": [[-4.35, 1.14, 7.29], [-4.35, 4.31, 7.31], [-5.81, 5.53, 7.55], [-4.35, 2.72, 8.13], [-5.81, 2.7, 9.14], [-5.8, 5.56, 9.37], [-4.35, 5.52, 10.33], [-5.8, 2.8, 11.03], [-4.35, 3.97, 11.12], [-4.35, 1.45, 11.22], [-5.81, 2.64, 12.97], [-2.9, 0.11, 13.1], [-4.35, 1.28, 13.14], [-5.81, 4.16, 13.91], [-4.35, 4.11, 14.89], [-4.35, 1.41, 15.0], [-5.81, 1.36, 15.98], [-4.35, 4.23, 16.75], [-5.81, 5.41, 16.79], [-2.9, 2.88, 16.92], [-4.35, 4.06, 18.67], [-4.35, 1.53, 18.8], [-5.81, 2.71, 18.84], [-4.35, 5.59, 19.61], [-5.81, 5.54, 20.59], [-5.81, 2.83, 20.7], [-4.35, 2.78, 21.68], [-5.81, 0.05, 22.45], [-4.35, 1.23, 22.49], [-4.35, 4.31, 22.62], [-5.8, 5.49, 24.4], [-2.92, 2.96, 24.52], [-4.36, 4.14, 24.57], [-5.77, 1.42, 25.32], [-4.35, 1.38, 26.35], [-4.4, 4.2, 26.5], [-2.88, 4.1, 27.41], [-4.16, 1.22, 28.29], [-2.83, 2.54, 28.21], [-2.77, 0.04, 28.23], [-1.45, 1.14, 7.29], [-1.45, 4.31, 7.31], [-2.9, 5.53, 7.55], [-1.45, 2.72, 8.13], [-2.9, 2.7, 9.14], [-2.9, 5.56, 9.37], [-1.45, 5.52, 10.33], [-2.9, 2.8, 11.03], [-1.45, 3.97, 11.12], [-1.45, 1.45, 11.22], [-2.9, 2.64, 12.97], [0.0, 0.11, 13.1], [-1.45, 1.28, 13.14], [-2.9, 4.16, 13.91], [-1.45, 4.11, 14.89], [-1.45, 1.41, 15.0], [-2.9, 1.36, 15.98], [-1.45, 4.23, 16.75], [-2.9, 5.41, 16.79], [0.0, 2.88, 16.92], [-1.45, 4.06, 18.67], [-1.45, 1.53, 18.8], [-2.9, 2.71, 18.84], [-1.45, 5.59, 19.61], [-2.9, 5.54, 20.59], [-2.9, 2.83, 20.7], [-1.45, 2.78, 21.68], [-2.9, 0.05, 22.45], [-1.45, 1.23, 22.49], [-1.45, 4.31, 22.62], [-2.92, 5.48, 24.39], [-8.7, 2.96, 24.45], [-1.45, 4.12, 24.55], [-2.92, 1.4, 25.32], [-1.42, 1.33, 26.21], [-1.43, 4.19, 26.4], [-0.02, 4.19, 27.45], [-1.42, 1.32, 28.02], [-0.06, 2.6, 28.24], [-8.68, 0.15, 28.28], [-7.26, 1.14, 7.29], [-7.26, 4.31, 7.31], [-8.71, 5.53, 7.55], [-7.26, 2.72, 8.13], [-8.71, 2.7, 9.14], [-8.71, 5.56, 9.37], [-7.26, 5.52, 10.33], [-8.71, 2.8, 11.03], [-7.26, 3.97, 11.12], [-7.26, 1.45, 11.22], [-8.71, 2.64, 12.97], [-5.81, 0.11, 13.1], [-7.26, 1.28, 13.14], [0.0, 4.16, 13.91], [-7.26, 4.11, 14.89], [-7.26, 1.41, 15.0], [0.0, 1.36, 15.98], [-7.26, 4.23, 16.75], [0.0, 5.41, 16.79], [-5.81, 2.88, 16.92], [-7.26, 4.06, 18.67], [-7.26, 1.53, 18.8], [0.0, 2.71, 18.84], [-7.26, 5.59, 19.61], [0.0, 5.54, 20.59], [0.0, 2.83, 20.7], [-7.26, 2.78, 21.68], [0.0, 0.05, 22.45], [-7.26, 1.23, 22.49], [-7.26, 4.31, 22.62], [-8.7, 5.48, 24.36], [-5.8, 2.96, 24.5], [-7.26, 4.13, 24.55], [-8.69, 1.41, 25.24], [-7.25, 1.44, 26.24], [-7.28, 4.26, 26.41], [-5.87, 4.38, 27.44], [-7.34, 1.43, 28.05], [-6.16, 3.02, 28.58], [-5.86, 0.35, 28.22], [-3.82, 4.8, 52.12], [-6.59, 2.15, 51.28], [-2.36, 0.82, 51.24], [-0.63, 5.13, 50.34], [-4.96, 3.67, 50.41], [-3.23, 2.26, 49.55], [-7.55, 0.82, 49.54], [-5.82, 5.06, 48.7], [-1.48, 3.67, 48.69], [-8.43, 2.26, 47.84], [-4.09, 0.81, 47.83], [-2.35, 5.06, 46.99], [-6.69, 3.69, 46.98], [-4.95, 2.26, 46.12], [-0.62, 0.82, 46.13], [-7.58, 5.07, 45.28], [-3.2, 3.69, 45.27], [-1.47, 2.26, 44.41], [-5.85, 0.82, 44.42], [-4.1, 5.07, 43.57], [-8.42, 3.69, 43.56], [-6.69, 2.26, 42.69], [-2.36, 0.82, 42.71], [-0.61, 5.07, 41.86], [-4.94, 3.69, 41.85], [-3.21, 2.26, 40.98], [-7.59, 0.82, 40.99], [-5.84, 5.07, 40.15], [-1.46, 3.69, 40.14], [-8.43, 2.26, 39.27], [-4.11, 0.82, 39.28], [-2.35, 5.07, 38.44], [-6.68, 3.69, 38.43], [-4.95, 2.26, 37.56], [-0.62, 0.82, 37.57], [-7.58, 5.07, 36.73], [-3.2, 3.69, 36.72], [-1.47, 2.26, 35.85], [-5.85, 0.82, 35.86], [-4.08, 5.11, 35.05], [-8.43, 3.66, 35.01], [-6.67, 2.28, 34.06], [-2.35, 0.83, 34.13], [-0.66, 4.99, 33.31], [-4.85, 3.73, 33.32], [-3.1, 2.34, 32.43], [-7.6, 0.59, 32.43], [-5.68, 5.1, 31.56], [-1.49, 3.83, 31.41], [-8.25, 2.51, 31.25], [-4.49, 1.37, 30.75], [-6.07, 3.08, 30.36], [-2.94, 3.79, 52.77], [-4.71, 5.33, 53.17], [-7.67, 2.86, 52.09], [-5.88, 1.25, 52.28], [-1.79, 1.64, 52.35], [-0.15, 4.31, 51.48]], "largest_force_eV_per_A": 0.073}, "notes_on_the_results": {"warnings": ["Si₃Ge's bare levels, and so the dipole, are those of its partly filled plane, and may be far from a real surface's. So may the line-up, where the crystals hardly bond."]}, "run_times": ["structure search with the learned potential PET-MAD and D3 (178 atoms): 385 s on 16 vCPUs (Intel Xeon).", "r²SCAN+rVV10 potentials and edges of a bulk crystal in our DFT code, 2 runs (4 to 10 atoms): 4 to 5 s each on 16 vCPUs (AMD EPYC, Intel Xeon).", "HSE06 band edges of a bulk crystal in our DFT code, 2 runs (4 to 10 atoms): 7 to 27 s each on 16 vCPUs (AMD EPYC, Intel Xeon).", "r²SCAN+rVV10 relaxation of a slab in our DFT code, 3 runs (58 to 178 atoms): 75 to 495 s each on 16 vCPUs (AMD EPYC).", "r²SCAN+rVV10 single point of a slab in our DFT code, 3 runs (58 to 178 atoms): 32 to 169 s each on 16 vCPUs (AMD EPYC)."]}